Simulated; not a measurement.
{"formula": "Sr4In3Si", "space_group": "Pmm2", "property": "plasma frequency and Fermi velocity", "method": {"name": "r²SCAN", "program": "The DFT code and BoltzTraP2 26.3.1", "known_error": "In our tests on 28 metals, its plasma frequencies missed the measured ones by 13% in the median and were mostly too high, most of all in the magnets Fe and FeSn, at 1.7 and 2.6 times the measured."}, "notes": ["BoltzTraP2 interpolated the bands from 1245 irreducible k-points. The sums over the Fermi surface are at 300 K, without spin–orbit coupling. The plasma frequency is Drude's, unscreened. All electrons are taken to have one mean free path λ, which isn't calculated. Correlations that make electrons heavier are left out.", "These are the figures of the magnetic order that is given, and can change much with that order."], "caution": "The crystal's structure or ground state is in some doubt; see the notes after the results.", "values": {"plasma_frequency_eV": 1.53, "rms_fermi_velocity_1e5_m_per_s": 3.35, "resistivity_times_mean_free_path_1e-16_ohm_m2": 79.8, "lowest_plasma_frequency_eV": 0.5, "highest_plasma_frequency_eV": 1.93, "resistivity_times_mean_free_path_along_best_axis_1e-16_ohm_m2": 50.9, "resistivity_times_mean_free_path_along_worst_axis_1e-16_ohm_m2": 408}, "structure": {"cell": {"a": 4.643, "b": 4.738, "c": 12.385}, "sites": [["Sr", "1a", 0, 0, 0], ["Sr", "1b", 0, 0.5, 0.4895], ["Sr", "1c", 0.5, 0, 0.2657], ["Sr", "1d", 0.5, 0.5, 0.7917], ["In", "1a", 0, 0, 0.7111], ["In", "1b", 0, 0.5, 0.1991], ["In", "1c", 0.5, 0, 0.5639], ["Si", "1d", 0.5, 0.5, 0.0663]], "relaxed_in": "r²SCAN", "starting_structure": "a guess, made by putting other elements into a known structure and scaling its cell"}, "ground_state": {"method": "r²SCAN", "program": "dft", "energy_above_hull_meV_per_atom": 27, "magnetic_order": "antiferromagnetic"}, "notes_on_the_results": {"notes": ["The plasma frequency is 1.93 eV along b, 1.73 along a and 0.50 along c, with a root mean square of 1.53. On their own k-mesh, these sums have 0.27 states per eV and atom at the Fermi level.", "The resistivity times λ is 50.9 × 10⁻¹⁶ Ω m² along b, 64.5 along a and 408 along c, with a harmonic mean of 79.8.", "The remaining notes are on the crystal's structure and ground state.", "Only some starts reach its moments, and DFT often gives such a metal moments that the real one lacks, so this one's may not be real."]}, "run_times": {"this_property": ["r²SCAN single point with band energies, 10 runs (16 atoms, 168 k-points, spin-polarised): from 50 s (bands at 36 k-points) to 3.5 min (bands at 622 k-points) on 16 vCPUs (AMD EPYC), summing to 23 min.", "BoltzTraP2, band interpolation and Boltzmann transport, 5 runs (16 atoms): from 4 s (16 bands, 36 irreducible k-points) to 13 s (18 bands, 1,245 irreducible k-points) on 4 vCPUs (AMD EPYC), summing to 31 s.", "Together these used 6.1 vCPU-hours."]}}